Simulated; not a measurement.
{"formula": "Y4NiAl", "space_group": "F-43m", "property": "Bader charges", "method": {"name": "r²SCAN, with Bader's analysis of the density", "program": "our DFT code", "known_error": "In our tests on over 100 crystals, our DFT code's and VASP's mean charges of an element differed by 0.01 e in the median, and by about 0.3 e at most, in perchlorates, where our DFT code's match a calculation with all the electrons."}, "notes": ["Sites are numbered by element in the order of the structure's list, and are given only where an element's atoms differ by 0.05 e or more.", "A Bader charge is not an oxidation state: in a salt it's usually smaller, and in an alloy it also counts how the atoms share the space.", "Our own script averages the atoms' charges, and gives any maximum of the density on a bond between two like atoms of a non-metal or metalloid to those atoms.", "Electrons between the atoms, as in an electride, count as an atom's unless the density has a maximum there."], "values": {"mean_charges_e": {"Y": 1.1, "Ni": -2.47, "Al": -1.63}, "charges_of_unlike_sites_e": {"Y1": 1.3, "Y2": 0.88, "Y3": 1.19}, "mean_basin_volumes_Å3": {"Y": 21.0, "Ni": 30.9, "Al": 33.1}, "electrons_outside_the_atoms_per_formula_unit": 0.31}, "structure": {"cell": {"a": 13.428}, "sites": [["Y", "16e", 0.1006, 0.1006, 0.1006], ["Y", "24f", 0.3129, 0, 0], ["Y", "24g", 0.5589, 0.25, 0.25], ["Ni", "16e", 0.8927, 0.8927, 0.8927], ["Al", "16e", 0.3272, 0.3272, 0.3272]], "relaxed_in": "r²SCAN", "starting_structure": "a guess, made by putting other elements into another crystal's structure, and relaxing or resizing it with learned potentials"}, "ground_state": {"method": "r²SCAN", "program": "our DFT code", "energy_above_hull_meV_per_atom": 0, "magnetic_order": "none"}, "notes_on_the_results": {"notes": ["The density has maxima away from the nuclei, whose 0.31 electrons per formula unit belong to no atom.", "The basins leave out 2% of the cell, where the density is under 0.001 electrons per bohr³ or belongs to no atom."]}, "run_times": {"this_property": ["Our DFT code, r²SCAN single point with Bader charges (24 atoms, 6×6×6 k-mesh): 21 s on 16 vCPUs (AMD EPYC)."]}}